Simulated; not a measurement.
{"formula": "BiAlO3", "space_group": "Pcca", "property": "orbital make-up of the electronic states", "method": {"name": "r²SCAN, with Löwdin's projections of the states", "program": "our DFT code", "known_error": "In our tests on 61 crystals, our DFT code and VASP agreed within 0.05 eV on a centre and 1 point on a share nine times in ten, but another choice of orbitals often changes a share by 10 to 60% of itself, and typically moves a centre by 0.1 eV, or by 0.3 for an early metal's d and 0.7 for a metal's p."}, "notes": ["Our DFT code projects the states on free atoms' orbitals, made orthogonal by Löwdin's method, and our own script averages over energy, so counts and shares are approximate.", "A shell's centre is the mean energy of the middle 80% of its filled states, over all its element's atoms, and its marks are the means around their 10% and 90% points. Its count includes its share of the bonds, so a formally empty shell has one too.", "What a shell has below the lowest energy that is counted, as in the 2s bands of N, O and F, is left out, so its count can be short.", "Energies are from the valence-band top, and states are counted down to −12 eV, or −17 for Bi 6s. A shell may have gaps between its marks, so its centre is a mean and needn't be a level. Weight in a distant band can pull a mark far out, and the centre too.", "The shares of the highest filled and the lowest empty state are means over any states that are degenerate with them. Those within 0.3 eV can differ, since a flatter band nearby can outweigh that state.", "The rest of the states lies in shells that aren't named, such as most elements' outer s, or in no orbital, as between the atoms.", "These states are calculated without spin–orbit coupling, which would split Bi 6p.", "The remaining notes are on the crystal's structure and ground state.", "With spin–orbit coupling a gap in r²SCAN is usually too narrow, so it needn't be nearer the real one than the gap without."], "structure": {"cell": {"a": 5.335, "b": 5.052, "c": 9.905}, "sites": [["Bi", "4d", 0.25, 0, 0.1094], ["Al", "4e", 0.25, 0.5, 0.3536], ["O", "4c", 0, 0.3842, 0.25], ["O", "8f", 0.1091, 0.2356, 0.9443]], "relaxed_in": "r²SCAN", "starting_structure": "a guess, made by putting other elements into another crystal's structure, and relaxing or resizing it with learned potentials"}, "values": {"filled_shells": {"Bi 6s": {"electrons_per_atom": 1.7, "centre_eV": -8.24, "lower_mark_eV": -10.0, "upper_mark_eV": -1.0}, "Bi 6p": {"electrons_per_atom": 1.4, "centre_eV": -3.87, "lower_mark_eV": -5.4, "upper_mark_eV": -1.5}, "Al 3p": {"electrons_per_atom": 0.7, "centre_eV": -3.95, "lower_mark_eV": -6.4, "upper_mark_eV": -1.9}, "O 2p": {"electrons_per_atom": 5.1, "centre_eV": -2.82, "lower_mark_eV": -5.5, "upper_mark_eV": -1.0}}, "shares_within_0.3_eV_of_the_valence_band_top_percent": {"O 2p": 78, "Bi 6s": 13, "Bi 6p": 7, "Al 3p": 1, "the rest": 2}, "shares_within_0.3_eV_of_the_conduction_band_bottom_percent": {"Bi 6p": 66, "O 2p": 8, "Al 3p": 3, "the rest": 23}, "shares_of_the_highest_filled_state_percent": {"O 2p": 81, "Bi 6s": 11, "Bi 6p": 7, "the rest": 2}, "shares_of_the_lowest_empty_state_percent": {"Bi 6p": 68, "O 2p": 5, "Al 3p": 3, "the rest": 24}}, "ground_state": {"method": "r²SCAN", "program": "our DFT code", "energy_above_hull_meV_per_atom": 46, "magnetic_order": "none"}, "notes_on_the_results": {"notes": ["The remaining notes are on the crystal's structure and ground state.", "Without spin–orbit coupling, a wide gap in r²SCAN of an oxide of Bi is typically within about 10% of the measured edge of absorption."]}, "run_times": {"this_property": ["Our DFT code, r²SCAN single point with density of states (20 atoms, 75 k-points, 726-point k-mesh for the density of states): 21 s on 16 vCPUs (AMD EPYC)."]}}